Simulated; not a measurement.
{"title": "Diffusion of Cl through Au, as an interstitial", "series": ["Cl in elemental metals, between the sites", "Light impurities in Au, between the sites"], "method": "Plane-wave PAW DFT in VASP 6.6.1, in a neutral periodic cell of the ideal crystal, of fixed size, with no spin–orbit coupling. The supercells have no spin, though PBEsol tested the guest's main structures for a moment. The learned potentials PET-MAD-S 1.6 and PET-OMat-S 1.0 proposed structures and shaped the optimiser's steps, and give none of the values. r²SCAN relaxed them with quicker settings: a coarse 2×2×2 k-mesh, a smearing of 0.2 eV, a cutoff of 400 eV, and softer PAW datasets, some with fewer semicore shells. Those also gave the guest's force constants, by central differences with the host held still. Its final energies are single points at 500 eV, with the recommended or harder datasets, on a 5×5×5 mesh in the coarse mesh's density (Harris's energy), extrapolated from a smearing of 0.1 eV to none. For those each structure was given any symmetry that it had within 0.1 Å, and stretched to those datasets' lattice, which was relaxed at 800 eV. r²SCAN+rVV10, PBEsol and RPBE gave single points at those structures on the coarse mesh, stretched to each one's own lattice (for r²SCAN+rVV10 only to first order, by the pressure), and take r²SCAN's correction for the mesh and its force constants. Each relaxed its own gases and elements.", "search": "Between them the potentials found 8 forms and tried 34 paths. r²SCAN's runs on those that could matter numbered 7 for single points, 2 for relaxations and 2 for searches for saddles. Each new saddle that converged was followed down to its ends. Twenty random cases were searched again, harder and from another seed but with the same potentials. They gave no path that was over 0.02 eV (1%) lower. The guest may push out a host atom that stays near, but the crystal has no other defect. In a real film, grain boundaries are often much faster than the lattice.", "definitions": "A migration barrier is the highest saddle of the lowest path found on which the guest can travel without end in those directions, over its lowest form. Directions are on the conventional cell's three axes. The diffusivity is a lone interstitial's, from harmonic transition-state theory for each hop found, summed over the crystal's network of them. It counts only the guest's own vibrations, and leaves out the host's, tunnelling, recrossing, expansion, melting and changes of phase. The theory fails where a barrier is under a few kT, and an error of 0.1 eV is 0.75 decades at 400 °C. The activation energy and D₀ are those of the tangent to ln D against 1/kT. The permeability is the interstitials' steady flux times a film's thickness, with 1 bar of each named gas on one side and no guest on the other. It assumes a dilute solution, surfaces in equilibrium with the gases, and that no compound of the guest forms, so under a reactive gas it's only a coefficient, to be scaled down to the guest's real activity. A relaxation volume is the defect's swelling of the crystal at a fixed shape: the rise in the cell's pressure times its volume, over the bulk modulus for an even scaling of the perfect crystal. A free crystal's can differ much where the crystal is anisotropic or its atoms shift under pressure, and a small one even in sign. The strain energy is roughly what the even swelling would release, and hasn't been taken off.", "known_errors": "We found no sound measurement for this sort of guest and host, so these values are unchecked. In tests, a still finer mesh moved barriers by up to 0.04 eV (3%) in eight cases, harder datasets at 600 eV by up to 0.01 eV (1%) in six, and a self-consistent density by as much in five. The fine mesh's own correction can be 0.2 eV (about 10%), so the path that the coarse one chose may not be quite the lowest. The cell's size wasn't tested. Relaxation volumes come from the coarse mesh, and were up to 12% off for five interstitials, and probably about 20% for copper's vacancy, though one doubtful test gave 50%. A hop that seemed to lie well under the highest had only one single point, which can miss its top.", "doubts": ["Some of these results are doubtful; see the notes after them."], "host": {"name": "Au", "structure": "face-centred cubic", "space_group": "Fm-3m (225)", "r²SCAN lattice constants, Å": [4.127, 4.127, 4.127], "r²SCAN bulk modulus, under a uniform stretch with no relaxation, GPa": 154, "supercell": "108 sites, about 12 Å or more from their images"}, "traps": "In r²SCAN, a vacancy binds this guest by 2.44 eV. With vacancies in equilibrium, r²SCAN has only about 10^-16 of the guests as interstitials at 400 °C. So a measured diffusivity would be that much lower, unless the guest moves faster with vacancies, which wasn't calculated. Such traps lower the effective diffusivity, but not the steady permeation by interstitials.", "values": {"migration barrier in all three dimensions, eV": {"static": {"r²SCAN": 0.34, "r²SCAN+rVV10": 0.37, "PBEsol": 0.46, "RPBE": 0.34}, "with zero-point energies": {"r²SCAN": 0.33, "r²SCAN+rVV10": 0.35, "PBEsol": 0.44, "RPBE": 0.32}}, "agreement": "r²SCAN, r²SCAN+rVV10, PBEsol and RPBE put the lowest static barrier from 0.34 to 0.46 eV, a spread of 35% of r²SCAN's value. Only r²SCAN is at its own minimum and saddle, which may explain part of that.", "diffusivity": {"log₁₀ D, with D in m²/s": {"100 °C": {"r²SCAN": -10.7, "r²SCAN+rVV10": -11.0, "PBEsol": -12.3, "RPBE": -10.5}, "400 °C": {"r²SCAN": -8.6, "r²SCAN+rVV10": -8.8, "PBEsol": -9.5, "RPBE": -8.5}, "800 °C": {"r²SCAN": -7.6, "r²SCAN+rVV10": -7.7, "PBEsol": -8.2, "RPBE": -7.5}}, "activation energy at 400 °C, eV": {"r²SCAN": 0.35, "r²SCAN+rVV10": 0.37, "PBEsol": 0.47, "RPBE": 0.34}, "log₁₀ D₀ at 400 °C, with D₀ in m²/s": {"r²SCAN": -6.0, "r²SCAN+rVV10": -6.0, "PBEsol": -5.9, "RPBE": -5.9}}, "log₁₀ of the permeability, in atoms m⁻¹ s⁻¹": {"under Cl₂": {"100 °C": {"r²SCAN": -26.9, "r²SCAN+rVV10": -27.3, "PBEsol": -33.4, "RPBE": -28.5}, "400 °C": {"r²SCAN": -6.6, "r²SCAN+rVV10": -6.9, "PBEsol": -10.2, "RPBE": -7.5}, "800 °C": {"r²SCAN": 2.8, "r²SCAN+rVV10": 2.7, "PBEsol": 0.6, "RPBE": 2.2}}, "under HCl and H₂": {"100 °C": {"r²SCAN": -40.2, "r²SCAN+rVV10": -40.5, "PBEsol": -46.2, "RPBE": -40.9}, "400 °C": {"r²SCAN": -14.2, "r²SCAN+rVV10": -14.4, "PBEsol": -17.5, "RPBE": -14.6}, "800 °C": {"r²SCAN": -2.1, "r²SCAN+rVV10": -2.2, "PBEsol": -4.2, "RPBE": -2.3}}}}, "the lowest form, in r²SCAN": {"form": "The guest lies 1.79 Å from the nearest site, which is one of Au.", "guest's nearest atoms' distances, Å": {"Au": [2.4, 2.4, 2.4, 2.4]}, "guest's Bader charge, e": -0.34, "guest's Bader volume, Å³": 15.3, "quanta of the guest's vibrations, meV": [33, 33, 33], "relaxation volume, Å³": 32.8, "strain energy of the fixed cell, eV": 0.27, "atoms around the guest (x y z from it, Å)": "Au 1.38 1.38 1.38; Au -1.38 -1.38 1.38; Au 1.38 -1.38 -1.38; Au -1.38 1.38 -1.38; Au 1.03 1.03 -3.11; Au -1.03 -1.03 -3.11; Au 1.03 -1.03 3.11; Au -1.03 1.03 3.11; Au -3.11 1.03 1.03; Au 3.11 -1.03 1.03; Au 1.03 -3.11 1.03; Au -1.03 3.11 1.03; Au -3.11 -1.03 -1.03; Au 3.11 1.03 -1.03; Au 1.03 3.11 -1.03; Au -1.03 -3.11 -1.03"}, "the highest saddle for travel in all three dimensions, in r²SCAN": {"on a hop in which": "the guest moves 1.79 Å", "form": "The guest lies 1.75 Å from the nearest site, which is one of Au.", "guest's nearest atoms' distances, Å": {"Au": [2.42, 2.42, 2.42, 2.8, 2.8, 2.8, 3.03]}, "guest's Bader charge, e": -0.39, "guest's Bader volume, Å³": 15.4, "quanta of the guest's vibrations across the path, meV": [31, 31], "relaxation volume, Å³": 34.6, "strain energy of the fixed cell, eV": 0.3, "atoms around the guest (x y z from it, Å)": "Au -0.60 -0.60 2.27; Au 2.27 -0.60 -0.60; Au -0.60 2.27 -0.60; Au -0.46 -0.46 -2.72; Au -2.72 -0.46 -0.46; Au -0.46 -2.72 -0.46; Au 1.75 1.75 1.75; Au 1.64 1.64 -2.48; Au -2.48 1.64 1.64; Au 1.64 -2.48 1.64"}, "path": {"about": "These hops can be repeated without end, with any steps between forms that differ by under 0.35 Å, which are taken to have no barrier and aren't listed. Energies here are r²SCAN's with the quicker settings, which can be 0.1 eV or more off, over form A, which is the lowest. A form with no energy wasn't fully relaxed in DFT, and its shape may be a learned potential's.", "forms": {"A": {"energy, eV": 0.0, "form": "The guest lies 1.79 Å from the nearest site, which is one of Au.", "guest's nearest atoms' distances, Å": {"Au": [2.4, 2.4, 2.4, 2.4]}}, "B": {"energy, eV": 0.14, "form": "The guest lies 2.06 Å from the nearest site, which is one of Au.", "guest's nearest atoms' distances, Å": {"Au": [2.55, 2.55, 2.55, 2.55, 2.55, 2.55]}}}, "hops": [{"from": "A", "to": "B", "in which": "the guest moves 1.79 Å", "top, eV": 0.24}, {"from": "B", "to": "A", "in which": "the guest moves 1.79 Å", "top, eV": 0.24}]}, "notes_on_the_results": {"doubts": ["The fixed cell holds 0.27 eV of strain with the lowest interstitial, and in a larger one its energy would probably be lower by half of that or more.", "The fixed cell holds 0.30 eV of strain with the highest saddle, and in a larger one its energy would probably be lower by half of that or more.", "With the quicker settings, which chose the path, r²SCAN's barrier was 0.24 eV."]}, "run_times": ["a perfect crystal, relaxed in r²SCAN in VASP, 3 runs (1 atoms): 52 to 102 s each on 32 vCPUs (AMD EPYC).", "a perfect crystal, relaxed in PBEsol in VASP, 2 runs (1 atoms): 42 to 45 s each on 32 vCPUs (AMD EPYC).", "a perfect crystal, relaxed in RPBE in VASP, 2 runs (1 atoms): 50 to 63 s each on 32 vCPUs (AMD EPYC).", "a perfect crystal, relaxed in r²SCAN+rVV10 in VASP, 2 runs (1 atoms): 89 to 118 s each on 32 vCPUs (AMD EPYC).", "a reference gas, relaxed in r²SCAN in VASP, with its vibrations, 3 runs (2 atoms): 197 to 272 s each on 16 vCPUs (AMD EPYC).", "a reference gas, relaxed in PBEsol in VASP, with its vibrations, 3 runs (2 atoms): 118 to 195 s each on 16 vCPUs (AMD EPYC).", "a reference gas, relaxed in RPBE in VASP, with its vibrations, 3 runs (2 atoms): 90 to 118 s each on 16 vCPUs (AMD EPYC).", "a reference gas, relaxed in r²SCAN+rVV10 in VASP, with its vibrations, 3 runs (2 atoms): 550 to 918 s each on 16 vCPUs (AMD EPYC).", "single points in r²SCAN and r²SCAN+rVV10 in VASP, with Bader charges by critic2, and r²SCAN's levels on the fine mesh, 5 runs (108 to 109 atoms): 1,999 to 4,981 s each on 32 vCPUs (AMD EPYC).", "a PBEsol single point in VASP, on the coarse mesh, 5 runs (108 to 109 atoms): 566 to 882 s each on 16 vCPUs (AMD EPYC, Intel Xeon).", "a RPBE single point in VASP, on the coarse mesh, 5 runs (108 to 109 atoms): 840 to 1,149 s each on 16 vCPUs (AMD EPYC, Intel Xeon).", "a search for forms and paths with the learned potential PET-MAD-S 1.6, which only proposes structures (109 atoms): 369 s on 8 vCPUs (AMD EPYC).", "a search for forms and paths with the learned potential PET-OMat-S 1.0, which only proposes structures (109 atoms): 170 s on 8 vCPUs (AMD EPYC).", "the choice of the next runs, with any further paths from the learned potential PET-MAD-S 1.6, 4 runs: 2 to 5 s each on 4 vCPUs (AMD EPYC, Intel Xeon).", "a r²SCAN single point in VASP, to screen a proposed structure, 7 runs (109 atoms): 634 to 2,598 s each on 16 vCPUs (AMD EPYC, Intel Xeon).", "a r²SCAN relaxation in VASP, with the guest's force constants, 2 runs (109 atoms): 1,964 to 2,231 s each on 32 vCPUs (AMD EPYC, Intel Xeon).", "a r²SCAN search for a saddle in VASP, with the guest's force constants and a descent to its ends, 2 runs (109 atoms): 3,701 to 4,785 s each on 32 vCPUs (AMD EPYC, Intel Xeon).", "PBEsol single points in VASP, with and without spin, 2 runs (109 atoms): 1,334 to 1,505 s each on 16 vCPUs (Intel Xeon)."]}